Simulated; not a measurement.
{"material": "R-3c Ba₃W₂O₉(11-20) on P4₂/mnm TiO₂(100)", "family": "junctions of semiconductors and insulators", "design": {"substrate": "TiO2", "film": "Ba3W2O9", "fit": 1}, "method": "One abrupt interface between two stoichiometric slabs in vacuum, at 0 K, with the film strained to the substrate. Indices are on the axes of each space group's standard setting. Each crystal was relaxed beforehand in r²SCAN+rVV10 in VASP. The learned potential PET-MAD ranked its faces and endings, and with D3 chose the arrangement, and but for magnetic metals and some other magnets set the film's thinning and inner displacements and each slab's far face, which DFT holds as they are. r²SCAN+rVV10 in our DFT code (PAW, 480 eV, dipole correction) relaxed up to 6 Å on each side of the interface, and the same atoms of each slab alone, for up to three pairs of endings. The values are those of the pair with the highest work of separation less the cost of its two cuts, which is the potential's less what the bare slabs gain in DFT. Band edges are those of the unstrained bulk crystals in HSE06, plus any spin–orbit shift from r²SCAN in VASP, lined up by the atoms' potentials in each slab's middle, and followed to the interface along any field there.", "check_against_measurements": {"summary": "The valence offsets were compared with published measurements on 103 pairs, whatever face was measured, and the conduction offsets on 40, many of them derived from measured gaps. They were 0.91 and 0.93 eV off (root mean square). Half of the valence offsets were within 0.38 eV, but 19 missed by over 1 eV, and the worst by 3.9 eV. Sorted afterwards, those with a face that is said to be made neutral by a partly filled plane, or with a warning of a field, did no better than predicting no change, and those with a gap of over 6 eV were about 1.2 eV off. The work and the dipole are unchecked. About a fifth of the library was added after this comparison: most of its magnets, ordered alloys and semimetals, every crystal of over 24 atoms, and those with Pr, Nd or a noble gas.", "properties": {"valence offset": {"bar": "missed, with a mean error in a change of 0.92 eV, against a bar of 0.35 and 1.76 for predicting no change", "least_change_taken_as_resolved": "0.95 eV"}, "conduction offset": {"bar": "missed, with a mean error in a change of 0.70 eV, against a bar of 0.35 and 1.42 for predicting no change", "least_change_taken_as_resolved": "0.95 eV"}}}, "warnings": ["Only those faces of Ba₃W₂O₉ that have small cells were tried, so it may have one of lower energy.", "Nothing tests how far the two crystals would react in time, or whether this interface could be grown. Other faces, endings or oxygen contents can give very different values."], "caution": "Some of these results are doubtful; see the notes after them.", "substrate": {"formula": "TiO2", "space_group": "P4_2/mnm", "lattice_lengths_A": [4.587, 4.587, 2.957], "face": "(100)", "cells_in_the_ending": 1, "outer_planes_before_relaxing": "O, Ti at 0.9 Å, O at 1.8 Å, O at 2.3 Å", "on_the_relaxed_bare_face": "each element's outermost atom lies at a depth of 0.0 Å for O and 1.0 Å for Ti", "hse06_gap_eV": 3.37, "r2scan_rvv10_gap_without_spin_orbit_coupling_eV": 2.21, "spin_orbit_coupling_included": false, "bare_ionisation_energy_eV": 8.38, "bare_electron_affinity_eV": 5.0}, "film": {"formula": "Ba3W2O9", "space_group": "R-3c", "lattice_lengths_A": [10.1, 10.1, 13.839], "face": "(11-20)", "cells_in_the_ending": 1, "outer_planes_before_relaxing": "Ba₃O₃, O₆ at 0.9 Å, W₄ at 1.7 Å, O₆ at 2.5 Å", "on_the_relaxed_bare_face": "each element's outermost atom lies at a depth of 0.0 Å for O, 0.2 Å for Ba and 1.5 Å for W", "note": "The lattice lengths are the unstrained crystal's, and the bare levels the strained film's.", "hse06_gap_eV": 4.92, "r2scan_rvv10_gap_without_spin_orbit_coupling_eV": 3.89, "spin_orbit_coupling_included": true, "bare_ionisation_energy_eV": 5.46, "bare_electron_affinity_eV": 0.54}, "fit": "1 cell of Ba₃W₂O₉(11-20) on 6 of TiO₂(100), with [1-10-1] along [01-2], in 81.4 Å² and 256 atoms; the film is strained by +1.4% and −0.5% in the plane and −0.3% along its normal", "values": {"valence_offset_eV": 0.63, "conduction_offset_eV": 2.18, "work_of_separation_J_per_m2": 0.67, "shortest_distance_across_A": 1.75, "interface_dipole_eV": -2.29, "alignment": "staggered (type II), with the lower conduction edge in TiO₂ and the higher valence edge in Ba₃W₂O₉"}, "standard_errors": {}, "definitions": {"valence_offset_eV": "The film's valence edge less the substrate's.", "conduction_offset_eV": "The film's conduction edge less the substrate's.", "work_of_separation_J_per_m2": "The energy to part the interface into two relaxed slabs, with the film still strained.", "shortest_distance_across_A": "The shortest distance between an atom of the substrate and one of the film.", "interface_dipole_eV": "How far joining raises the film's levels against the substrate's, from where a common vacuum level puts them."}, "search": ["the learned potential PET-MAD, with D3's dispersion, relaxed 32 placings, and has a work of separation of 0.76 J/m² for this one", "TiO₂ ends, before relaxing and in one cell of its face, in O, Ti at 0.9 Å, O at 1.8 Å, O at 2.3 Å", "Ba₃W₂O₉ ends, before relaxing and in one cell of its face, in Ba₃O₃, O₆ at 0.9 Å, W₄ at 1.7 Å, O₆ at 2.5 Å"], "other_endings": [], "bonding": "shortest distance across 1.75 Å (O–Ti, the film's atom first); contacts within 1.17 times their covalent radii and 0.7 Å of both atoms' shortest: O–Ti 1.2 per nm² at 1.75 Å, Ba–O 7.4 per nm² at 2.78–3.08 Å", "structure": {"cell_A": [[5.915, 4.587, 0.0], [-5.915, 9.175, 0.0], [0.0, 0.0, 51.2]], "symbols": "O Ti O O Ti O O Ti O O Ti O O Ti O O Ti O O Ti O O Ti O O Ti O O Ti O O Ti O O Ti O O Ti O O Ti O O Ti O O Ti O O Ti O O Ti O O Ti O O Ti O O Ti O O Ti O O Ti O O Ti O O Ti O O Ti O O Ti O O Ti O O Ti O O Ti O O Ti O O Ti O O Ti O O Ti O O Ti O O Ti O O Ti O O Ti O O Ti O O Ti O O Ti O O Ti O O Ti O O Ti O O Ti O O Ti O O Ti O O Ti O Ba Ba Ba O O O O O O O O O W W W W O O O O O O O O O Ba Ba Ba Ba Ba Ba O O O O O O O O O W W W W O O O O O O O O O Ba Ba Ba Ba Ba Ba O O O O O O O O O W W W W O O O O O O O O O Ba Ba Ba Ba Ba Ba O O O O O O O O O W W W W O O O O O O O O O Ba Ba Ba", "substrate_atoms": 144, "positions_from_the_learned_potential_A": [[-2.96, 6.3, 6.55], [-1.48, 6.8, 7.52], [-2.95, 8.0, 8.3], [-1.48, 5.59, 8.89], [2.95, 9.14, 9.76], [-1.48, 8.33, 10.66], [-2.96, 6.04, 11.17], [-1.48, 6.88, 12.08], [-2.96, 7.78, 12.97], [-1.48, 5.49, 13.47], [2.96, 9.18, 14.37], [-1.48, 8.28, 15.27], [-2.96, 5.98, 15.77], [-1.48, 6.88, 16.66], [-2.96, 7.78, 17.56], [-1.48, 5.49, 18.06], [2.96, 9.18, 18.96], [-1.48, 8.31, 19.87], [-2.95, 5.99, 20.45], [-1.44, 6.83, 21.27], [-2.96, 7.96, 22.16], [-1.47, 5.85, 22.92], [-2.92, 5.05, 24.26], [-1.4, 8.63, 24.43], [-2.96, 10.89, 6.55], [-1.48, 11.39, 7.52], [2.96, 3.41, 8.3], [-1.48, 10.18, 8.89], [-2.97, 9.14, 9.76], [4.44, 3.74, 10.66], [-2.96, 10.62, 11.17], [-1.48, 11.47, 12.08], [2.96, 3.19, 12.97], [-1.48, 10.07, 13.47], [-2.96, 9.18, 14.37], [4.44, 3.69, 15.27], [-2.96, 10.57, 15.77], [-1.48, 11.47, 16.66], [2.96, 3.19, 17.56], [-1.48, 10.07, 18.06], [-2.96, 9.18, 18.96], [4.43, 3.71, 19.84], [-2.95, 10.61, 20.39], [-1.5, 11.47, 21.24], [2.97, 3.35, 22.14], [-1.48, 10.38, 22.77], [-2.95, 9.14, 23.52], [4.51, 3.96, 24.43], [-0.0, 1.71, 6.55], [1.48, 2.21, 7.52], [0.0, 3.41, 8.3], [-4.44, 10.18, 8.89], [-0.01, 13.73, 9.76], [1.48, 3.74, 10.66], [0.0, 1.45, 11.17], [1.48, 2.29, 12.08], [-0.0, 3.19, 12.97], [-4.44, 10.07, 13.47], [0.0, 0.0, 14.37], [1.48, 3.69, 15.27], [-0.0, 1.4, 15.77], [1.48, 2.29, 16.66], [-0.0, 3.19, 17.56], [-4.44, 10.07, 18.06], [0.0, 0.0, 18.96], [1.48, 3.72, 19.85], [0.01, 1.4, 20.39], [1.43, 2.25, 21.19], [-0.01, 3.33, 22.05], [1.49, 1.2, 22.75], [5.9, 4.58, 23.33], [1.41, 3.93, 24.43], [-0.0, 6.3, 6.55], [1.48, 6.8, 7.52], [0.0, 8.0, 8.3], [1.48, 5.59, 8.89], [-0.01, 4.55, 9.76], [1.48, 8.33, 10.66], [0.0, 6.04, 11.17], [1.48, 6.88, 12.08], [-0.0, 7.78, 12.97], [1.48, 5.49, 13.47], [-0.0, 4.59, 14.37], [1.48, 8.28, 15.27], [0.0, 5.98, 15.77], [1.48, 6.88, 16.66], [-0.0, 7.78, 17.56], [1.48, 5.49, 18.06], [-0.0, 4.59, 18.96], [1.47, 8.3, 19.83], [-0.04, 5.97, 20.44], [1.57, 6.94, 21.33], [0.02, 7.95, 22.07], [1.46, 5.75, 22.82], [-0.04, 4.54, 23.37], [1.37, 8.67, 24.54], [-0.0, 10.89, 6.55], [1.48, 11.39, 7.52], [0.0, 12.59, 8.3], [1.48, 10.18, 8.89], [-0.01, 9.14, 9.76], [-4.44, 8.33, 10.66], [0.0, 10.62, 11.17], [1.48, 11.47, 12.08], [0.0, 12.37, 12.97], [1.48, 10.07, 13.47], [-0.0, 9.18, 14.37], [-4.44, 8.28, 15.27], [-0.0, 10.57, 15.77], [1.48, 11.47, 16.66], [0.0, 12.37, 17.56], [1.48, 10.07, 18.06], [-0.0, 9.18, 18.96], [-4.42, 8.3, 19.86], [0.02, 10.58, 20.45], [-4.41, 6.86, 21.28], [-0.0, 12.53, 22.04], [1.49, 10.47, 22.9], [0.06, 9.2, 23.34], [-4.5, 8.67, 24.46], [2.96, 6.3, 6.55], [4.43, 6.8, 7.52], [2.96, 8.0, 8.3], [4.44, 5.59, 8.89], [2.95, 4.55, 9.76], [-1.48, 3.74, 10.66], [2.96, 6.04, 11.17], [4.44, 6.88, 12.08], [2.96, 7.78, 12.97], [4.44, 5.49, 13.47], [2.96, 4.59, 14.37], [-1.48, 3.69, 15.27], [2.96, 5.98, 15.77], [4.44, 6.88, 16.66], [2.96, 7.78, 17.56], [4.44, 5.49, 18.06], [2.96, 4.59, 18.96], [-1.48, 3.71, 19.83], [2.95, 5.99, 20.4], [4.33, 6.95, 21.31], [2.95, 7.88, 22.08], [4.43, 5.76, 22.79], [2.95, 4.49, 23.54], [-1.37, 4.03, 24.55], [3.05, 8.99, 44.45], [3.06, 4.34, 44.46], [-2.87, 9.05, 44.46], [0.13, 8.9, 44.65], [0.05, 4.48, 44.65], [0.09, 13.57, 44.54], [-1.38, 11.34, 43.9], [1.55, 2.05, 43.89], [-4.3, 6.76, 43.88], [4.48, 6.62, 43.88], [-1.24, 6.7, 43.71], [1.41, 6.68, 43.71], [0.09, 8.13, 43.05], [0.11, 12.09, 43.17], [0.09, 5.25, 43.05], [0.06, 1.29, 43.16], [-4.54, 8.99, 42.38], [4.72, 4.39, 42.38], [-1.33, 8.95, 42.23], [1.51, 4.44, 42.23], [1.52, 8.92, 42.22], [-1.35, 4.47, 42.22], [0.09, 6.69, 41.53], [0.09, 11.38, 41.49], [0.08, 2.0, 41.49], [3.0, 6.67, 41.37], [-2.82, 6.73, 41.36], [-2.87, 11.28, 41.33], [0.09, 13.58, 39.73], [0.13, 9.0, 39.68], [0.05, 4.39, 39.68], [3.08, 4.34, 39.67], [-2.9, 9.05, 39.67], [3.05, 8.99, 39.49], [1.61, 6.78, 38.85], [-1.43, 6.61, 38.85], [4.46, 6.74, 38.84], [-4.28, 6.65, 38.84], [1.77, 2.13, 38.77], [-1.59, 11.27, 38.76], [3.05, 3.57, 38.03], [3.04, 7.53, 38.02], [-2.88, 9.82, 38.03], [-2.87, 5.87, 38.02], [-1.59, 4.39, 37.28], [1.76, 9.01, 37.29], [1.64, 4.36, 37.21], [-1.46, 9.04, 37.21], [4.48, 4.32, 37.19], [-4.31, 9.08, 37.2], [-2.87, 11.28, 36.55], [3.01, 6.76, 36.38], [-2.84, 6.63, 36.38], [0.05, 11.27, 36.36], [0.13, 2.13, 36.36], [0.09, 6.7, 36.32], [3.04, 8.99, 34.69], [3.08, 4.42, 34.65], [-2.91, 8.98, 34.65], [0.13, 8.93, 34.63], [0.06, 4.47, 34.63], [0.09, 13.58, 34.46], [-1.35, 11.37, 33.82], [1.52, 2.03, 33.81], [1.5, 11.33, 33.8], [-1.32, 2.07, 33.8], [-1.19, 6.71, 33.73], [1.37, 6.68, 33.73], [0.1, 8.16, 32.99], [0.08, 12.12, 32.99], [0.08, 5.23, 32.99], [0.09, 1.28, 32.98], [-4.55, 8.97, 32.24], [4.72, 4.42, 32.25], [-1.32, 8.95, 32.18], [1.5, 4.45, 32.17], [1.53, 8.91, 32.16], [-1.35, 4.49, 32.16], [0.09, 6.7, 31.52], [0.05, 11.35, 31.34], [0.12, 2.05, 31.34], [3.01, 6.68, 31.33], [-2.83, 6.71, 31.32], [-2.87, 11.28, 31.28], [0.08, 13.62, 29.64], [0.1, 9.02, 29.58], [0.08, 4.36, 29.59], [3.01, 4.26, 29.66], [-2.82, 8.95, 29.59], [-2.88, 4.68, 29.54], [1.66, 6.72, 28.87], [-1.46, 6.61, 28.33], [4.43, 6.7, 28.83], [1.58, 11.17, 28.36], [1.77, 2.0, 28.75], [-1.61, 11.23, 28.76], [3.03, 3.52, 27.99], [3.03, 7.28, 27.81], [-2.84, 9.75, 27.94], [-2.89, 5.59, 27.93], [-1.63, 4.15, 27.31], [1.76, 8.74, 27.31], [1.52, 4.25, 27.33], [-1.33, 9.07, 27.21], [4.51, 4.32, 27.32], [-4.31, 9.01, 27.2], [-2.87, 11.25, 26.56], [2.98, 6.41, 26.29], [-2.89, 6.03, 25.74], [-0.07, 11.49, 26.26], [0.28, 2.14, 26.31], [-0.01, 6.93, 26.16]], "relaxed_positions_A": [[-2.96, 6.3, 6.55], [-1.48, 6.8, 7.52], [-2.95, 8.0, 8.3], [-1.48, 5.59, 8.89], [2.95, 9.14, 9.76], [-1.48, 8.33, 10.66], [-2.96, 6.04, 11.17], [-1.48, 6.88, 12.08], [-2.96, 7.78, 12.97], [-1.48, 5.49, 13.47], [2.96, 9.18, 14.37], [-1.48, 8.28, 15.27], [-2.96, 5.98, 15.77], [-1.48, 6.88, 16.66], [-2.96, 7.78, 17.56], [-1.48, 5.49, 18.06], [2.96, 9.18, 18.96], [-1.48, 8.3, 19.86], [-2.95, 5.98, 20.44], [-1.44, 6.83, 21.28], [-2.96, 7.94, 22.14], [-1.47, 5.84, 22.9], [-2.93, 5.06, 24.26], [-1.41, 8.6, 24.42], [-2.96, 10.89, 6.55], [-1.48, 11.39, 7.52], [2.96, 3.41, 8.3], [-1.48, 10.18, 8.89], [-2.97, 9.14, 9.76], [4.44, 3.74, 10.66], [-2.96, 10.62, 11.17], [-1.48, 11.47, 12.08], [2.96, 3.19, 12.97], [-1.48, 10.07, 13.47], [-2.96, 9.18, 14.37], [4.44, 3.69, 15.27], [-2.96, 10.57, 15.77], [-1.48, 11.47, 16.66], [2.96, 3.19, 17.56], [-1.48, 10.07, 18.06], [-2.96, 9.18, 18.96], [4.43, 3.7, 19.83], [-2.96, 10.6, 20.38], [-1.51, 11.46, 21.25], [2.96, 3.35, 22.13], [-1.49, 10.35, 22.76], [-2.95, 9.12, 23.52], [4.51, 3.95, 24.42], [-0.0, 1.71, 6.55], [1.48, 2.21, 7.52], [0.0, 3.41, 8.3], [-4.44, 10.18, 8.89], [-0.01, 13.73, 9.76], [1.48, 3.74, 10.66], [0.0, 1.45, 11.17], [1.48, 2.29, 12.08], [0.0, 3.19, 12.97], [-4.44, 10.07, 13.47], [0.0, 0.0, 14.37], [1.48, 3.69, 15.27], [0.0, 1.4, 15.77], [1.48, 2.29, 16.66], [0.0, 3.19, 17.56], [-4.44, 10.07, 18.06], [0.0, 0.0, 18.96], [1.48, 3.71, 19.84], [0.01, 1.39, 20.38], [1.43, 2.25, 21.2], [-0.02, 3.32, 22.05], [1.49, 1.17, 22.73], [5.9, 4.57, 23.34], [1.42, 3.91, 24.42], [-0.0, 6.3, 6.55], [1.48, 6.8, 7.52], [0.0, 8.0, 8.3], [1.48, 5.59, 8.89], [-0.01, 4.55, 9.76], [1.48, 8.33, 10.66], [0.0, 6.04, 11.17], [1.48, 6.88, 12.08], [0.0, 7.78, 12.97], [1.48, 5.49, 13.47], [0.0, 4.59, 14.37], [1.48, 8.28, 15.27], [0.0, 5.98, 15.77], [1.48, 6.88, 16.66], [0.0, 7.78, 17.56], [1.48, 5.49, 18.06], [0.0, 4.59, 18.96], [1.47, 8.29, 19.82], [-0.03, 5.96, 20.43], [1.56, 6.92, 21.34], [0.03, 7.93, 22.06], [1.48, 5.73, 22.81], [-0.04, 4.53, 23.39], [1.36, 8.66, 24.55], [-0.0, 10.89, 6.55], [1.48, 11.39, 7.52], [0.0, 12.59, 8.3], [1.48, 10.18, 8.89], [-0.01, 9.14, 9.76], [-4.44, 8.33, 10.66], [0.0, 10.62, 11.17], [1.48, 11.47, 12.08], [0.0, 12.37, 12.97], [1.48, 10.07, 13.47], [0.0, 9.18, 14.37], [-4.44, 8.28, 15.27], [0.0, 10.57, 15.77], [1.48, 11.47, 16.66], [0.0, 12.37, 17.56], [1.48, 10.07, 18.06], [0.0, 9.18, 18.96], [-4.42, 8.29, 19.85], [0.02, 10.57, 20.43], [-4.41, 6.85, 21.28], [-0.0, 12.52, 22.03], [1.48, 10.44, 22.88], [0.05, 9.18, 23.36], [-4.5, 8.64, 24.45], [2.96, 6.3, 6.55], [4.43, 6.8, 7.52], [2.96, 8.0, 8.3], [4.44, 5.59, 8.89], [2.95, 4.55, 9.76], [-1.48, 3.74, 10.66], [2.96, 6.04, 11.17], [4.44, 6.88, 12.08], [2.96, 7.78, 12.97], [4.44, 5.49, 13.47], [2.96, 4.59, 14.37], [-1.48, 3.69, 15.27], [2.96, 5.98, 15.77], [4.44, 6.88, 16.66], [2.96, 7.78, 17.56], [4.44, 5.49, 18.06], [2.96, 4.59, 18.96], [-1.48, 3.7, 19.82], [2.95, 5.98, 20.39], [4.34, 6.94, 21.31], [2.95, 7.88, 22.06], [4.43, 5.74, 22.78], [2.94, 4.49, 23.55], [-1.36, 4.03, 24.55], [3.04, 9.0, 44.47], [3.05, 4.35, 44.48], [-2.88, 9.06, 44.48], [0.12, 8.92, 44.67], [0.04, 4.49, 44.67], [0.09, 13.59, 44.55], [-1.38, 11.35, 43.91], [1.55, 2.06, 43.91], [-4.31, 6.77, 43.9], [4.48, 6.63, 43.9], [-1.25, 6.71, 43.72], [1.41, 6.69, 43.72], [0.08, 8.14, 43.07], [0.11, 12.1, 43.18], [0.08, 5.26, 43.07], [0.06, 1.31, 43.18], [-4.54, 9.0, 42.39], [4.71, 4.4, 42.4], [-1.34, 8.96, 42.24], [1.51, 4.45, 42.24], [1.52, 8.93, 42.23], [-1.35, 4.48, 42.23], [0.08, 6.7, 41.55], [0.09, 11.4, 41.51], [0.07, 2.02, 41.5], [2.99, 6.68, 41.38], [-2.83, 6.74, 41.38], [-2.88, 11.3, 41.35], [0.08, 13.59, 39.74], [0.12, 9.02, 39.7], [0.05, 4.4, 39.7], [3.08, 4.35, 39.68], [-2.91, 9.07, 39.68], [3.04, 9.0, 39.51], [1.6, 6.79, 38.87], [-1.44, 6.63, 38.86], [4.45, 6.75, 38.85], [-4.29, 6.67, 38.85], [1.76, 2.14, 38.78], [-1.6, 11.28, 38.78], [3.05, 3.58, 38.04], [3.04, 7.54, 38.04], [-2.88, 9.83, 38.04], [-2.87, 5.88, 38.04], [-1.6, 4.4, 37.3], [1.76, 9.02, 37.3], [1.63, 4.37, 37.23], [-1.47, 9.05, 37.22], [4.48, 4.33, 37.21], [-4.32, 9.09, 37.21], [-2.88, 11.3, 36.57], [3.0, 6.77, 36.4], [-2.84, 6.65, 36.39], [0.04, 11.28, 36.38], [0.12, 2.14, 36.38], [0.08, 6.71, 36.33], [3.04, 9.0, 34.71], [3.08, 4.43, 34.66], [-2.91, 8.99, 34.66], [0.12, 8.94, 34.65], [0.05, 4.48, 34.65], [0.09, 13.59, 34.47], [-1.36, 11.38, 33.83], [1.52, 2.04, 33.83], [1.49, 11.34, 33.82], [-1.33, 2.08, 33.82], [-1.2, 6.73, 33.74], [1.36, 6.69, 33.74], [0.09, 8.17, 33.0], [0.08, 12.13, 33.0], [0.08, 5.25, 33.0], [0.09, 1.29, 33.0], [-4.55, 8.99, 32.26], [4.71, 4.43, 32.27], [-1.33, 8.96, 32.19], [1.49, 4.46, 32.19], [1.52, 8.92, 32.17], [-1.36, 4.5, 32.18], [0.08, 6.71, 31.53], [0.05, 11.36, 31.36], [0.11, 2.06, 31.36], [3.0, 6.7, 31.34], [-2.84, 6.73, 31.34], [-2.88, 11.3, 31.3], [0.07, 13.62, 29.67], [0.05, 9.02, 29.63], [0.11, 4.35, 29.63], [3.01, 4.26, 29.65], [-2.84, 8.96, 29.59], [-2.89, 4.65, 29.59], [1.64, 6.73, 28.84], [-1.48, 6.61, 28.38], [4.42, 6.71, 28.81], [1.57, 11.17, 28.4], [1.75, 2.01, 28.74], [-1.61, 11.24, 28.76], [3.03, 3.53, 27.98], [3.02, 7.27, 27.79], [-2.86, 9.75, 27.94], [-2.91, 5.57, 28.01], [-1.66, 4.17, 27.31], [1.76, 8.76, 27.31], [1.52, 4.26, 27.32], [-1.34, 9.07, 27.22], [4.5, 4.33, 27.31], [-4.31, 9.0, 27.2], [-2.87, 11.25, 26.56], [2.97, 6.41, 26.27], [-2.9, 6.04, 25.7], [-0.06, 11.48, 26.3], [0.27, 2.13, 26.35], [-0.03, 6.93, 26.21]], "largest_force_eV_per_A": 0.076}, "notes_on_the_results": {"warnings": ["The crystals have begun to react or mix, and the values include that. These atoms have lost at least half of their shortest bonds to their own crystal, and are bonded to the other: 1 O of Ba₃W₂O₉ (from W to Ti)."]}, "run_times": ["structure search with the learned potential PET-MAD and D3 (256 atoms): 477 s on 16 vCPUs (AMD EPYC).", "r²SCAN+rVV10 potentials and edges of a bulk crystal in our DFT code, 2 runs (6 to 28 atoms): 4 to 11 s each on 16 vCPUs (AMD EPYC, Intel Xeon).", "HSE06 band edges of a bulk crystal in our DFT code (6 atoms): 6 s on 16 vCPUs (AMD EPYC).", "HSE06 band edges of a bulk crystal in our DFT code (28 atoms): 9 s on 60 vCPUs (AMD EPYC).", "r²SCAN+rVV10 relaxation of a slab in our DFT code, 3 runs (112 to 256 atoms): 97 to 1,152 s each on 16 vCPUs (AMD EPYC).", "r²SCAN+rVV10 single point of a slab in our DFT code, 3 runs (112 to 256 atoms): 62 to 364 s each on 16 vCPUs (AMD EPYC)."]}